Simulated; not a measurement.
{"formula": "HfNb2Ru5B2", "space_group": "Cmmm", "property": "Bader charges", "method": {"name": "r²SCAN, with Bader's analysis of the density", "program": "our DFT code", "known_error": "In our tests on over 100 crystals, our DFT code's and VASP's mean charges of an element differed by 0.01 e in the median, and by about 0.3 e at most, in perchlorates, where our DFT code's match a calculation with all the electrons."}, "notes": ["Sites are numbered by element in the order of the structure's list, and are given only where an element's atoms differ by 0.05 e or more.", "A Bader charge is not an oxidation state: in a salt it's usually smaller, and in an alloy it also counts how the atoms share the space.", "Our own script averages the atoms' charges, and gives any maximum of the density on a bond between two like atoms of a non-metal or metalloid to those atoms.", "Electrons between the atoms, as in an electride, count as an atom's unless the density has a maximum there.", "The values leave out spin–orbit coupling."], "structure": {"cell": {"a": 13.291, "b": 13.288, "c": 3.051}, "sites": [["Hf", "4g", 0.1757, 0, 0], ["Nb", "4e", 0.25, 0.25, 0], ["Nb", "4i", 0, 0.3241, 0], ["Ru", "2c", 0.5, 0, 0.5], ["Ru", "2d", 0, 0, 0.5], ["Ru", "8q", 0.1046, 0.1785, 0.5], ["Ru", "8q", 0.1745, 0.3938, 0.5], ["B", "4g", 0.3785, 0, 0], ["B", "4i", 0, 0.1215, 0]], "relaxed_in": "r²SCAN", "starting_structure": "a guess, made by putting other elements into another crystal's structure, and relaxing or resizing it with learned potentials"}, "values": {"mean_charges_e": {"Hf": 1.74, "Nb": 1.31, "Ru": -0.75, "B": -0.32}, "charges_of_unlike_sites_e": {"Nb1": 1.24, "Nb2": 1.38, "Ru1": -0.46, "Ru2": -0.59, "Ru3": -0.79, "Ru4": -0.81}, "mean_basin_volumes_Å3": {"Hf": 12.4, "Nb": 12.7, "Ru": 16.3, "B": 7.6}}, "ground_state": {"method": "r²SCAN", "program": "our DFT code", "energy_above_hull_meV_per_atom": 0, "magnetic_order": "none"}, "run_times": {"this_property": ["Our DFT code, r²SCAN single point with Bader charges (20 atoms, 324 k-points): 32 s on 16 vCPUs (AMD EPYC)."]}}